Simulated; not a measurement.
{"reaction": "IrCl3 + SiH2Cl2 → Ir(SiHCl2)Cl2 + HCl", "what": "Silylation in the gas: the SiHCl2 of SiH2Cl2 takes the place of Cl on Ir, and that leaves with its H.", "about": "One reaction of two uncharged molecules in the gas. The first is a precursor for atomic layer or chemical vapour deposition, a fragment of one or the product of its earlier exchanges, and the other a co-reactant, etchant, by-product or radical that it may meet. Such reactions run where doses overlap, and are only analogues of those on a surface. The reaction was listed by rule, so the same pair may react faster in another way, and its molecules may never have been made. Each is taken as a monomer, though some, such as BH3 and many of Al's, dimerise. Formulas show which atoms are joined, and no multiple bonds.", "method": {"program": "PySCF 2.15.1, in Gaussian basis sets with density fitting. Elements beyond Kr have scalar-relativistic core potentials, and lighter ones no relativity.", "search": "The learned potential OrbMol-v2 searched each molecule's shapes, conformers and spins. It sought the path from random guesses with the bonds half made, and by drawing the free molecules together, and followed each saddle down on both sides. Isomers of one complex are taken to interconvert freely.", "structures": "The lowest few forms of each molecule and the lowest path's saddles were relaxed in ωB97X-D3(BJ), in def2-TZVP with def2-SVP on C and H. So were that path's intermediates, and the reactants' complex and the deepest one where the potential binds them by over 34 kJ/mol, in one whole spin. That functional also gave the harmonic vibrations (by finite differences), the dipoles, the Mayer bond orders and the Hirshfeld charges, whose free atoms are spherical, spin-restricted Hartree–Fock ones.", "energies": "Single points on those structures in def2-TZVPD, with no counterpoise correction. ωB97M-V is the main method, and each molecule has the spin that is lowest in it. Open shells are unrestricted, and so is a singlet saddle, pair's complex or molecule with a partly filled d shell, where ωB97X-D3(BJ) finds that lower. Those states were tested for stability only in that functional, from which the others start. The d⁰ molecules of Cr, Ru and Os were tested too, unless a doubt says otherwise, but are taken as open shells only where all four functionals prefer that by 8 kJ/mol or more, since exact exchange favours it. Other singlet molecules are restricted and untested. r²SCAN has no exact exchange, and usually puts barriers too low. Spin–orbit coupling is left out, but for the levels of free O, OH and halogen atoms, which are from separate first-order PBE0 runs in our DFT code.", "CCSD(T)": "On restricted Hartree–Fock orbitals with a frozen core, in def2-TZVPP, plus MP2's change on going to def2-QZVPP. It isn't extrapolated to a complete basis. Transition metals' outer s and p shells, and the d shells of Ga to Br and In to I, are correlated in these valence bases with no counterpoise correction, which overbinds their saddles and complexes (by up to 26 kJ/mol, or 39%, in a few tests in MP2).", "thermal_terms": "Ideal gases at 1 bar, of rigid rotors with unscaled harmonic vibrations, each in one conformer. The entropy of modes under about 100 cm⁻¹ is damped by Grimme's formula. All the methods share these terms.", "rates": "Transition-state theory from the free reactants over each saddle, with Eckart's tunnelling. That is in series with their meeting, as hard spheres 5 Å across, and with the products' parting, by detailed balance with such a meeting (or for a single product, with its falling apart at kT/h). They're forward rates, in the limit of high pressure, with any complex in a steady state. An error of 10 kJ/mol changes one eightfold at 300 °C. The shared entropies' error can be tenfold too, and isn't in the spread."}, "known_errors": ["Against measurements on small molecules, ωB97M-V missed three of our five marks. Its reaction enthalpies are off by 7 kJ/mol on average (8%) in 27 cases with no transition metal, which passed, and by 20 (24%) in 14 with one, which missed. Its 16 rates of abstraction are off threefold on average, which passed. Its 12 other rates are off twentyfold, and their changes between like cases by 106%, which missed. The worst are its only two of transition metals: Ti(NMe2)4 with NH3 is ten million times too slow, for no known reason, and Fe(CO)4 with H2, which changes spin, 20,000 times too fast. Its 20 activation energies are off by 7 kJ/mol (42%), which missed. In that order CCSD(T), which lacks that Ti case, is off by 6%, 16%, elevenfold, eightfold and 21%. Four more cases have no calculated rate. Nearly all the rates are of silanes and germanes, and none is of Mo, W, Ru, Rh or Ir, nor of an exchange between centres, a silylation, an addition to an oxo or a transfer of O.", "In 47 random cases with a rate, most of them small, a separate search from other random starts gave one over ten times higher in 1 (2%), by 300,000 times, and over ten times lower in 2.", "DFT refines only the potential's lowest saddle for a stage, unless that fails. "], "molecules": {"IrCl3": {"spin": "triplet", "other_spins_over_it_kJ_mol": {"singlet": {"ωB97M-V": 14.1, "PW6B95-D3(BJ)": 18.3, "PBE0-D3(BJ)": 24.4, "r²SCAN-D4": 32.8}}, "reacting_bonds": ["Ir–Cl 2.18 Å, order 1.14"], "charges_e": ["Ir +0.28"], "dipole_D": 1.08, "symmetry_number": 2}, "SiH2Cl2": {"spin": "singlet", "reacting_bonds": ["H–Si 1.47 Å, order 0.94"], "dipole_D": 1.23, "symmetry_number": 2}, "Ir(SiHCl2)Cl2": {"spin": "triplet", "other_spins_over_it_kJ_mol": {"singlet, as one determinant that mixes spins (⟨S²⟩ is 0.84 in ωB97M-V), so the pure spin's gap can be twice this": {"ωB97M-V": 20.2, "PW6B95-D3(BJ)": 16.8, "PBE0-D3(BJ)": 18.8, "r²SCAN-D4": 20.7}}, "reacting_bonds": ["Ir–Si 2.31 Å, order 1.01"], "charges_e": ["Ir +0.17"], "dipole_D": 0.92, "symmetry_number": 1}, "HCl": {"spin": "singlet", "reacting_bonds": ["H–Cl 1.28 Å, order 0.99"], "dipole_D": 1.26, "symmetry_number": 1}}, "reaction_enthalpy_at_298_K_kJ_mol": {"ωB97M-V": -97.6, "PW6B95-D3(BJ)": -91.9, "PBE0-D3(BJ)": -94.9, "r²SCAN-D4": -87.9, "CCSD(T)": -91.1, "range": "9.7 kJ/mol, 10% of their mean size", "signs": "agree"}, "of_which_zero_point_kJ_mol": -4.3, "reaction_entropy_at_298_K_J_mol_K": -20.9, "ωB97M-V_reaction_free_energy_at_1_bar_kJ_mol": {"100 °C": -89.2, "200 °C": -86.4, "300 °C": -83.6, "400 °C": -80.8}, "paths": [{"whole_spin": "triplet", "tries": 192, "path": "The lowest found. A lower one may exist.", "stages": [{"saddle_between": "the reactants' complex and an intermediate that of the reacting bonds has only the old Ir–Cl and the new Ir–Si, by descents in DFT", "imaginary_mode_cm-1": "155i", "enthalpy_over_the_free_reactants_at_298_K_kJ_mol": {"ωB97M-V": -80.5, "PW6B95-D3(BJ)": -88.1, "PBE0-D3(BJ)": -99.9, "r²SCAN-D4": -110.2, "CCSD(T)": -83.0, "range": "29.7 kJ/mol, 32% of their mean size", "signs": "agree"}, "of_which_zero_point_kJ_mol": 1.1, "entropy_at_298_K_J_mol_K": -179.0, "parting": ["Ir–Cl 2.23 Å, order 1.06", "H–Si 1.87 Å, order 0.32"], "forming": ["Ir–Si 2.37 Å, order 0.75", "H–Cl 2.52 Å, order 0.00"], "other_bonds_between_the_two": ["Ir–H 1.63 Å, order 0.59"], "charge_on_the_first_reactants_atoms_e": -0.09, "spin_on_them": 1.98, "structure_Å": "Ir 0.00 0.00 0.00; Cl -0.13 0.42 2.21; Cl -2.18 0.18 -0.47; Cl 2.02 -0.92 0.19; Cl 2.24 1.98 -1.99; Si 0.27 1.65 -1.68; H -0.32 2.81 -0.99; H 0.37 -0.21 -1.57; Cl -0.67 1.41 -3.46"}, {"saddle_between": "an intermediate that of the reacting bonds has only the old Ir–Cl and the new Ir–Si and the products' complex, by descents in DFT", "imaginary_mode_cm-1": "692i", "enthalpy_over_the_free_reactants_at_298_K_kJ_mol": {"ωB97M-V": -48.1, "PW6B95-D3(BJ)": -50.9, "PBE0-D3(BJ)": -66.8, "r²SCAN-D4": -71.5, "CCSD(T)": -54.4, "range": "23.4 kJ/mol, 40% of their mean size", "signs": "agree"}, "of_which_zero_point_kJ_mol": -5.2, "entropy_at_298_K_J_mol_K": -162.0, "parting": ["Ir–Cl 2.42 Å, order 0.68", "H–Si 2.39 Å, order 0.09"], "forming": ["Ir–Si 2.31 Å, order 0.94", "H–Cl 1.68 Å, order 0.36"], "other_bonds_between_the_two": ["Ir–H 1.62 Å, order 0.54"], "charge_on_the_first_reactants_atoms_e": -0.12, "spin_on_them": 1.96, "structure_Å": "Ir 0.00 0.00 0.00; Cl 0.94 1.11 1.94; Cl -2.23 0.17 0.21; Cl 1.70 -1.10 -0.94; Cl 1.52 2.21 -2.35; Si -0.25 1.31 -1.89; H -1.25 2.37 -1.70; H 0.56 1.48 0.34; Cl -0.83 0.09 -3.40"}], "lowest_complexes_found": [{"what": "the products' complex", "enthalpy_over_the_free_reactants_at_298_K_kJ_mol": {"ωB97M-V": -120.6, "PW6B95-D3(BJ)": -108.9, "PBE0-D3(BJ)": -119.8, "r²SCAN-D4": -108.8, "range": "11.8 kJ/mol, 10% of their mean size", "signs": "agree"}, "entropy_at_298_K_J_mol_K": -152.8, "parting": ["Ir–Cl 2.64 Å, order 0.32", "H–Si 3.09 Å, order 0.00"], "forming": ["Ir–Si 2.26 Å, order 1.10", "H–Cl 1.30 Å, order 0.90"], "charge_on_the_first_reactants_atoms_e": -0.12, "spin_on_them": 2.0}, {"what": "the reactants' complex", "enthalpy_over_the_free_reactants_at_298_K_kJ_mol": {"ωB97M-V": -94.3, "PW6B95-D3(BJ)": -103.8, "PBE0-D3(BJ)": -116.6, "r²SCAN-D4": -128.2, "range": "33.9 kJ/mol, 31% of their mean size", "signs": "agree"}, "entropy_at_298_K_J_mol_K": -167.4, "parting": ["Ir–Cl 2.22 Å, order 1.01", "H–Si 1.96 Å, order 0.27"], "forming": ["Ir–Si 2.40 Å, order 0.72", "H–Cl 2.62 Å, order 0.00"], "other_bonds_between_the_two": ["Ir–H 1.61 Å, order 0.64"], "charge_on_the_first_reactants_atoms_e": -0.06, "spin_on_them": 2.02}, {"what": "an intermediate that of the reacting bonds has only the old Ir–Cl and the new Ir–Si", "enthalpy_over_the_free_reactants_at_298_K_kJ_mol": {"ωB97M-V": -91.9, "PW6B95-D3(BJ)": -93.6, "PBE0-D3(BJ)": -107.1, "r²SCAN-D4": -114.3, "range": "22.4 kJ/mol, 22% of their mean size", "signs": "agree"}, "entropy_at_298_K_J_mol_K": -167.2, "parting": ["Ir–Cl 2.24 Å, order 1.00", "H–Si 2.14 Å, order 0.17"], "forming": ["Ir–Si 2.35 Å, order 0.83", "H–Cl 2.54 Å, order 0.03"], "other_bonds_between_the_two": ["Ir–H 1.58 Å, order 0.73"], "charge_on_the_first_reactants_atoms_e": -0.11, "spin_on_them": 1.96}]}], "rates": {"°C": [100, 200, 300, 400], "log10_rate_constant_cm3_per_molecule_and_s": {"ωB97M-V": [-9.6, -9.9, -10.5, -11.0], "PW6B95-D3(BJ)": [-9.6, -9.7, -10.3, -10.8], "PBE0-D3(BJ)": [-9.6, -9.5, -9.6, -9.8], "r²SCAN-D4": [-9.6, -9.5, -9.5, -9.6], "CCSD(T)": [-9.6, -9.6, -10.0, -10.6], "range": [0.0, 0.4, 1.0, 1.4]}, "ωB97M-V_log10_chance_per_collision": [0.0, -0.3, -1.0, -1.5], "ωB97M-V_limited_at_300_°C_by": "a saddle", "ωB97M-V_tunnelling_factor_at_the_highest_saddle": [1.0, 1.0, 1.0, 1.0]}, "doubts": ["An open 5d shell has strong spin–orbit coupling, which is left out, and can move these energies by tens of kJ/mol.", "Some of these results are doubtful; see the notes after them."], "notes_on_the_results": {"doubts": ["CCSD(T) is unsure for Ir(SiHCl2)Cl2, whose T1 diagnostic is 0.071.", "CCSD(T) is unsure for the triplet saddle, whose T1 diagnostic is 0.052.", "Its highest saddle lies below the free reactants in electronic energy, where transition-state theory overstates the rate. No barrier was sought on the way into the complex before it."]}, "run_times": ["search over shapes, conformers and spins, with the learned potential OrbMol-v2, 4 runs (2 to 7 atoms): 10 to 46 s each on 4 vCPUs (AMD EPYC, Intel Xeon).", "ωB97X-D3(BJ) relaxations and vibrations, and single points in four functionals, in PySCF, 2 runs (4 to 7 atoms): 2,136 to 4,311 s each on 16 vCPUs (AMD EPYC).", "ωB97X-D3(BJ) relaxations and vibrations, and single points in four functionals, in PySCF, 2 runs (2 to 5 atoms): 8 to 66 s each on 4 vCPUs (AMD EPYC).", "search for a reaction's path, with the learned potential OrbMol-v2, 2 runs (9 atoms): 205 to 319 s each on 16 vCPUs (AMD EPYC).", "ωB97X-D3(BJ) saddle search and vibrations, and single points in four functionals, in PySCF, 2 runs (9 atoms): 3,012 to 4,382 s each on 8 vCPUs (AMD EPYC).", "ωB97X-D3(BJ) relaxation of a complex, its vibrations, and single points in four functionals, in PySCF, 3 runs (9 atoms): 1,730 to 2,296 s each on 8 vCPUs (AMD EPYC, Intel Xeon).", "CCSD(T) in a triple-zeta basis, and MP2 in that and a quadruple-zeta one, in PySCF, 2 runs (9 atoms): 8,825 to 13,140 s each on 32 vCPUs (AMD EPYC).", "CCSD(T) in a triple-zeta basis, and MP2 in that and a quadruple-zeta one, in PySCF (4 atoms): 628 s on 8 vCPUs (AMD EPYC).", "CCSD(T) in a triple-zeta basis, and MP2 in that and a quadruple-zeta one, in PySCF, 2 runs (2 to 5 atoms): 4 to 63 s each on 4 vCPUs (AMD EPYC).", "CCSD(T) in a triple-zeta basis, and MP2 in that and a quadruple-zeta one, in PySCF (7 atoms): 9,256 s on 16 vCPUs (AMD EPYC)."]}